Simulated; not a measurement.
{"series": "Wet etching by OH⁻, with 3 further water molecules: Sn(OH)₃ bound to a metal through O", "what_changes": "the group that leaves", "about": "These values are gathered from the members' own records, and the series may have further members that aren't given here. A pair of members is compared in the methods that have both. The methods disagree on it if two put it in opposite orders, each by more than any stated margin, and it's otherwise too close to tell if one is within that margin. Signs are counted likewise. A percentage is null where the mean size is within the margin. Agreement between methods doesn't show that they're right.", "quantities": [{"quantity": "the free-energy barrier at 25 °C, in kJ/mol, as the largest rise from the separate reactants, their complex or an intermediate", "methods_and_checks": ["Each cluster is a free molecule, whose name gives the bond that breaks after a dash, or as atoms 1 and 2 of its SMILES, and one step's rate isn't a film's etch rate. The functionals' values are def2-TZVPD single points by PySCF 2.15.1, in SMD water unless another continuum is named, on B3LYP-D4's structures, which a learned potential proposed, and with B3LYP-D4's vibrations. Any CCSD(T) is Psi4 1.11's DLPNO, with MP2's correction to the basis limit and ωB97M-V's solvation. The separate reactants are the cluster alone, and the etchant with its waters, each at 1 mol/L but for water, which is pure. Every method's barrier is along the path whose top is the lowest found by ωB97M-V, though it may start from a minimum beside that path, and every method's highest free energy is on that same path, which needn't be the lowest by the other methods. These calculations missed their check against measurements. ωB97M-V's barriers are 13 kJ/mol (17%) off on average for molecules in water, and order 49 of 53 clearly different pairs rightly, but its differences are about as far off as the measured ones are large. Against films' etch rates it's 27 kJ/mol (30%) off for Si, Ge and their compounds, and 44 (54%) too low for metals' oxides. It orders only 24 of 35 clear pairs of films rightly, and wrongly makes nitride faster than silica in dilute HF, and Ge slower than Si in H₂O₂.", "A metal starts with at most four neighbours here, fewer than it has in many solids, and so may react far more easily than its film. Its levels include its uptake of water, which is taken to be fast, so they aren't like for like with a nonmetal's. It can take up only the case's own few waters, which it shares with any second metal, so it may still have too few.", "Water's own path also runs in such a bath, so a barrier above water's doesn't mean that this etchant slows the step."], "members": [{"member": "Sn(OH)₃–OIn(OH)₂(H₂O)", "note": "Hydrolysis.", "ωB97M-V": 50.7, "PBE0-D3(BJ)": 40.1, "r²SCAN-D4": 47.9, "LC-ωPBE-D3(BJ)": 48.3, "ωB97M-V in C-PCM": 48.9}, {"member": "Sn(OH)₃–OGa(OH)₂(H₂O)", "note": "Hydrolysis.", "ωB97M-V": 46.0, "PBE0-D3(BJ)": 42.5, "r²SCAN-D4": 45.9, "LC-ωPBE-D3(BJ)": 46.1, "ωB97M-V in C-PCM": 47.0}, {"member": "Sn(OH)₃–OZn(OH)(H₂O)₂", "note": "Hydrolysis.", "ωB97M-V": 55.5, "PBE0-D3(BJ)": 50.3, "r²SCAN-D4": 56.1, "LC-ωPBE-D3(BJ)": 54.5, "ωB97M-V in C-PCM": 52.8}, {"member": "Sn(OH)₃–OSn(OH)₃", "note": "Hydrolysis.", "ωB97M-V": 45.2, "PBE0-D3(BJ)": 42.7, "r²SCAN-D4": 45.4, "LC-ωPBE-D3(BJ)": 45.9, "ωB97M-V in C-PCM": 46.9}], "agreement": {"margin": 4.0, "all methods": {"on_each_member's_sign": {"agree": 4, "disagree": 0}, "on_each_pair's_order": {"agree": 2, "disagree": 0, "too_close_to_tell": 4}}, "PBE0-D3(BJ) against ωB97M-V": {"on_each_member's_sign": {"agree": 4, "disagree": 0}, "on_each_pair's_order": {"agree": 3, "disagree": 0, "too_close_to_tell": 3}, "mean_difference": -5.45, "mean_absolute_difference_as_percent_of_the_mean_size": 11.0, "mean_absolute_difference_in_changes_between_members_as_percent_of_their_mean_size": 73.0}, "r²SCAN-D4 against ωB97M-V": {"on_each_member's_sign": {"agree": 4, "disagree": 0}, "on_each_pair's_order": {"agree": 3, "disagree": 0, "too_close_to_tell": 3}, "mean_difference": -0.525, "mean_absolute_difference_as_percent_of_the_mean_size": 1.9, "mean_absolute_difference_in_changes_between_members_as_percent_of_their_mean_size": 29.5}, "LC-ωPBE-D3(BJ) against ωB97M-V": {"on_each_member's_sign": {"agree": 4, "disagree": 0}, "on_each_pair's_order": {"agree": 3, "disagree": 0, "too_close_to_tell": 3}, "mean_difference": -0.65, "mean_absolute_difference_as_percent_of_the_mean_size": 2.1, "mean_absolute_difference_in_changes_between_members_as_percent_of_their_mean_size": 29.2}, "ωB97M-V in C-PCM against ωB97M-V": {"on_each_member's_sign": {"agree": 4, "disagree": 0}, "on_each_pair's_order": {"agree": 2, "disagree": 0, "too_close_to_tell": 4}, "mean_difference": -0.45, "mean_absolute_difference_as_percent_of_the_mean_size": 3.6, "mean_absolute_difference_in_changes_between_members_as_percent_of_their_mean_size": 44.9}}}, {"quantity": "the path's highest free energy above the separate reactants at 25 °C, in kJ/mol", "methods_and_checks": ["Each cluster is a free molecule, whose name gives the bond that breaks after a dash, or as atoms 1 and 2 of its SMILES, and one step's rate isn't a film's etch rate. The functionals' values are def2-TZVPD single points by PySCF 2.15.1, in SMD water unless another continuum is named, on B3LYP-D4's structures, which a learned potential proposed, and with B3LYP-D4's vibrations. Any CCSD(T) is Psi4 1.11's DLPNO, with MP2's correction to the basis limit and ωB97M-V's solvation. The separate reactants are the cluster alone, and the etchant with its waters, each at 1 mol/L but for water, which is pure. Every method's barrier is along the path whose top is the lowest found by ωB97M-V, though it may start from a minimum beside that path, and every method's highest free energy is on that same path, which needn't be the lowest by the other methods. These calculations missed their check against measurements. ωB97M-V's barriers are 13 kJ/mol (17%) off on average for molecules in water, and order 49 of 53 clearly different pairs rightly, but its differences are about as far off as the measured ones are large. Against films' etch rates it's 27 kJ/mol (30%) off for Si, Ge and their compounds, and 44 (54%) too low for metals' oxides. It orders only 24 of 35 clear pairs of films rightly, and wrongly makes nitride faster than silica in dilute HF, and Ge slower than Si in H₂O₂.", "A metal starts with at most four neighbours here, fewer than it has in many solids, and so may react far more easily than its film. Its levels include its uptake of water, which is taken to be fast, so they aren't like for like with a nonmetal's. It can take up only the case's own few waters, which it shares with any second metal, so it may still have too few.", "Water's own path also runs in such a bath, so a barrier above water's doesn't mean that this etchant slows the step."], "members": [{"member": "Sn(OH)₃–OIn(OH)₂(H₂O)", "ωB97M-V": -84.8, "PBE0-D3(BJ)": -66.5, "r²SCAN-D4": -91.9, "LC-ωPBE-D3(BJ)": -73.0, "ωB97M-V in C-PCM": -104.4}, {"member": "Sn(OH)₃–OGa(OH)₂(H₂O)", "ωB97M-V": -73.3, "PBE0-D3(BJ)": -63.6, "r²SCAN-D4": -79.7, "LC-ωPBE-D3(BJ)": -64.0, "ωB97M-V in C-PCM": -94.4}, {"member": "Sn(OH)₃–OZn(OH)(H₂O)₂", "ωB97M-V": -73.6, "PBE0-D3(BJ)": -66.8, "r²SCAN-D4": -80.9, "LC-ωPBE-D3(BJ)": -68.5, "ωB97M-V in C-PCM": -94.3}, {"member": "Sn(OH)₃–OSn(OH)₃", "ωB97M-V": -109.0, "PBE0-D3(BJ)": -85.8, "r²SCAN-D4": -115.5, "LC-ωPBE-D3(BJ)": -98.2, "ωB97M-V in C-PCM": -123.3}], "agreement": {"margin": 4.0, "all methods": {"on_each_member's_sign": {"agree": 4, "disagree": 0}, "on_each_pair's_order": {"agree": 3, "disagree": 0, "too_close_to_tell": 3}}, "PBE0-D3(BJ) against ωB97M-V": {"on_each_member's_sign": {"agree": 4, "disagree": 0}, "on_each_pair's_order": {"agree": 3, "disagree": 0, "too_close_to_tell": 3}, "mean_difference": 14.5, "mean_absolute_difference_as_percent_of_the_mean_size": 17.0, "mean_absolute_difference_in_changes_between_members_as_percent_of_their_mean_size": 48.9}, "r²SCAN-D4 against ωB97M-V": {"on_each_member's_sign": {"agree": 4, "disagree": 0}, "on_each_pair's_order": {"agree": 5, "disagree": 0, "too_close_to_tell": 1}, "mean_difference": -6.83, "mean_absolute_difference_as_percent_of_the_mean_size": 8.0, "mean_absolute_difference_in_changes_between_members_as_percent_of_their_mean_size": 2.8}, "LC-ωPBE-D3(BJ) against ωB97M-V": {"on_each_member's_sign": {"agree": 4, "disagree": 0}, "on_each_pair's_order": {"agree": 5, "disagree": 0, "too_close_to_tell": 1}, "mean_difference": 9.25, "mean_absolute_difference_as_percent_of_the_mean_size": 10.9, "mean_absolute_difference_in_changes_between_members_as_percent_of_their_mean_size": 18.3}, "ωB97M-V in C-PCM against ωB97M-V": {"on_each_member's_sign": {"agree": 4, "disagree": 0}, "on_each_pair's_order": {"agree": 5, "disagree": 0, "too_close_to_tell": 1}, "mean_difference": -18.9, "mean_absolute_difference_as_percent_of_the_mean_size": 22.2, "mean_absolute_difference_in_changes_between_members_as_percent_of_their_mean_size": 18.2}}}]}